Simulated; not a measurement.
{"series": "Diffusion of B along the Σ19 (116)[1-10] symmetric tilt boundary of metals", "what_changes": "the host", "about": "These values are gathered from the members' own records, and the series may have further members that aren't given here. A pair of members is compared in the methods that have both. The methods disagree on it if two put it in opposite orders, each by more than any stated margin, and it's otherwise too close to tell if one is within that margin. Signs are counted likewise. A percentage is null where the mean size is within the margin. Agreement between methods doesn't show that they're right.", "quantities": [{"quantity": "activation energy in the easiest direction, in eV", "methods_and_checks": ["r²SCAN forms and saddles in the DFT code, from a learned potential's search, with the other methods as single points on those structures, scaled to their own lattices. They're at 0 K, with one defect in a small periodic cell. Each activation energy counts from the lowest state in its own cell, so a boundary that binds the mover can have a higher one than the crystal and still carry more. H, B, C, N and O were made to travel only as interstitials. This sort missed its lab check, of activation energies in metals. Differences between guests in one metal were off by 0.41 eV, or 148% of their measured size. Differences between metals' self-diffusion were off by 0.50 eV, or 54% of their measured size. Most guests' measurements are of the triple product, which includes segregation, and were compared with the route's top over the guest in the perfect crystal. The median of three of our higher-energy boundaries stood for a polycrystal. Each was taken in its easiest direction, though a real polycrystal needs the harder ones too."], "members": [{"member": "Mo (bcc)", "r²SCAN": 1.37, "PBEsol": 1.39, "RPBE": 1.29}, {"member": "W (bcc)", "r²SCAN": 1.52, "PBEsol": 1.51, "RPBE": 1.4}], "agreement": {"margin": 0.05, "all methods": {"on_each_member's_sign": {"agree": 2, "disagree": 0}, "on_each_pair's_order": {"agree": 1, "disagree": 0}}, "PBEsol against r²SCAN": {"on_each_member's_sign": {"agree": 2, "disagree": 0}, "on_each_pair's_order": {"agree": 1, "disagree": 0}, "mean_difference": 0.005, "mean_absolute_difference_as_percent_of_the_mean_size": 1.0, "mean_absolute_difference_in_changes_between_members_as_percent_of_their_mean_size": 20.0}, "RPBE against r²SCAN": {"on_each_member's_sign": {"agree": 2, "disagree": 0}, "on_each_pair's_order": {"agree": 1, "disagree": 0}, "mean_difference": -0.1, "mean_absolute_difference_as_percent_of_the_mean_size": 6.9, "mean_absolute_difference_in_changes_between_members_as_percent_of_their_mean_size": 26.7}}}, {"quantity": "segregation energy of the lowest state, in eV (negative where it's bound)", "methods_and_checks": ["r²SCAN forms and saddles in the DFT code, from a learned potential's search, with the other methods as single points on those structures, scaled to their own lattices. They're at 0 K, with one defect in a small periodic cell. Each activation energy counts from the lowest state in its own cell, so a boundary that binds the mover can have a higher one than the crystal and still carry more. H, B, C, N and O were made to travel only as interstitials. This sort missed its lab check, of activation energies in metals. Differences between guests in one metal were off by 0.41 eV, or 148% of their measured size. Differences between metals' self-diffusion were off by 0.50 eV, or 54% of their measured size. Most guests' measurements are of the triple product, which includes segregation, and were compared with the route's top over the guest in the perfect crystal. The median of three of our higher-energy boundaries stood for a polycrystal. Each was taken in its easiest direction, though a real polycrystal needs the harder ones too."], "members": [{"member": "Mo (bcc)", "r²SCAN": -3.41, "PBEsol": -3.4, "RPBE": -3.1}, {"member": "W (bcc)", "r²SCAN": -4.13, "PBEsol": -4.04, "RPBE": -3.75}], "agreement": {"margin": 0.05, "all methods": {"on_each_member's_sign": {"agree": 2, "disagree": 0}, "on_each_pair's_order": {"agree": 1, "disagree": 0}}, "PBEsol against r²SCAN": {"on_each_member's_sign": {"agree": 2, "disagree": 0}, "on_each_pair's_order": {"agree": 1, "disagree": 0}, "mean_difference": 0.05, "mean_absolute_difference_as_percent_of_the_mean_size": 1.3, "mean_absolute_difference_in_changes_between_members_as_percent_of_their_mean_size": 11.1}, "RPBE against r²SCAN": {"on_each_member's_sign": {"agree": 2, "disagree": 0}, "on_each_pair's_order": {"agree": 1, "disagree": 0}, "mean_difference": 0.345, "mean_absolute_difference_as_percent_of_the_mean_size": 9.2, "mean_absolute_difference_in_changes_between_members_as_percent_of_their_mean_size": 9.7}}}, {"quantity": "activation energy in the easiest direction less the perfect crystal's, in eV", "methods_and_checks": ["r²SCAN forms and saddles in the DFT code, from a learned potential's search, with the other methods as single points on those structures, scaled to their own lattices. They're at 0 K, with one defect in a small periodic cell. Each activation energy counts from the lowest state in its own cell, so a boundary that binds the mover can have a higher one than the crystal and still carry more. H, B, C, N and O were made to travel only as interstitials. This sort missed its lab check, of activation energies in metals. Differences between guests in one metal were off by 0.41 eV, or 148% of their measured size. Differences between metals' self-diffusion were off by 0.50 eV, or 54% of their measured size. Most guests' measurements are of the triple product, which includes segregation, and were compared with the route's top over the guest in the perfect crystal. The median of three of our higher-energy boundaries stood for a polycrystal. Each was taken in its easiest direction, though a real polycrystal needs the harder ones too."], "members": [{"member": "Mo (bcc)", "r²SCAN": 0.09, "PBEsol": 0.15, "RPBE": 0.09}, {"member": "W (bcc)", "r²SCAN": -0.18, "PBEsol": -0.09, "RPBE": -0.17}], "agreement": {"margin": 0.05, "all methods": {"on_each_member's_sign": {"agree": 2, "disagree": 0}, "on_each_pair's_order": {"agree": 1, "disagree": 0}}, "PBEsol against r²SCAN": {"on_each_member's_sign": {"agree": 2, "disagree": 0}, "on_each_pair's_order": {"agree": 1, "disagree": 0}, "mean_difference": 0.075, "mean_absolute_difference_as_percent_of_the_mean_size": 55.6, "mean_absolute_difference_in_changes_between_members_as_percent_of_their_mean_size": 11.1}, "RPBE against r²SCAN": {"on_each_member's_sign": {"agree": 2, "disagree": 0}, "on_each_pair's_order": {"agree": 1, "disagree": 0}, "mean_difference": 0.005, "mean_absolute_difference_as_percent_of_the_mean_size": 3.7, "mean_absolute_difference_in_changes_between_members_as_percent_of_their_mean_size": 3.7}}}, {"quantity": "activation energy of that mover's dilute flux in the easiest direction less the perfect crystal's, in eV (with the segregation energy counted)", "methods_and_checks": ["r²SCAN forms and saddles in the DFT code, from a learned potential's search, with the other methods as single points on those structures, scaled to their own lattices. They're at 0 K, with one defect in a small periodic cell. Each activation energy counts from the lowest state in its own cell, so a boundary that binds the mover can have a higher one than the crystal and still carry more. H, B, C, N and O were made to travel only as interstitials. This sort missed its lab check, of activation energies in metals. Differences between guests in one metal were off by 0.41 eV, or 148% of their measured size. Differences between metals' self-diffusion were off by 0.50 eV, or 54% of their measured size. Most guests' measurements are of the triple product, which includes segregation, and were compared with the route's top over the guest in the perfect crystal. The median of three of our higher-energy boundaries stood for a polycrystal. Each was taken in its easiest direction, though a real polycrystal needs the harder ones too."], "members": [{"member": "Mo (bcc)", "r²SCAN": -3.32, "PBEsol": -3.25, "RPBE": -3.01}, {"member": "W (bcc)", "r²SCAN": -4.31, "PBEsol": -4.13, "RPBE": -3.91}], "agreement": {"margin": 0.05, "all methods": {"on_each_member's_sign": {"agree": 2, "disagree": 0}, "on_each_pair's_order": {"agree": 1, "disagree": 0}}, "PBEsol against r²SCAN": {"on_each_member's_sign": {"agree": 2, "disagree": 0}, "on_each_pair's_order": {"agree": 1, "disagree": 0}, "mean_difference": 0.125, "mean_absolute_difference_as_percent_of_the_mean_size": 3.3, "mean_absolute_difference_in_changes_between_members_as_percent_of_their_mean_size": 11.1}, "RPBE against r²SCAN": {"on_each_member's_sign": {"agree": 2, "disagree": 0}, "on_each_pair's_order": {"agree": 1, "disagree": 0}, "mean_difference": 0.355, "mean_absolute_difference_as_percent_of_the_mean_size": 9.3, "mean_absolute_difference_in_changes_between_members_as_percent_of_their_mean_size": 9.1}}}]}